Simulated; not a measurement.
{"property": "nucleation of a metal on a surface: a small cluster, flat against heaped", "metal": "Mn", "atoms": 3, "substrate": "bare ZrN(100)", "series": ["Mn clusters on bare ZrN(100), by the number of atoms", "Clusters of 3 atoms on bare ZrN(100), by the metal", "Clusters of 3 Mn atoms, by the substrate"], "slab": "The slab was cut from the bulk crystal, with 4 atomic layers. The lowest 2 are held at the bulk's places. Its cell has 104 atoms. ", "method": "Plane-wave PAW DFT, with a dipole correction, a 3×3 k-mesh and 0.15 eV of Gaussian smearing, from which the energies are extrapolated to none. r²SCAN+rVV10 (cutoff 510 eV) chose the structures. RPBE (510 eV) and PBEsol (510 eV) relaxed those again wherever they give a value, with no wider search. All are on r²SCAN+rVV10's lattice. In the DFT code each final energy had a search for lower electronic states with collinear spins, which doesn't try every magnetic order. There is no spin–orbit, zero-point or thermal term, and no vibrations were calculated. The free atom is in each method's lowest state, which needn't be the real atom's.", "search": "The learned potentials PET-MAD-S v1.6.0 and PET-OMat-S v1.0.0 (with D3) and a third one relaxed 370 random, grown and altered starts, and any that split or came within 4.3 Å of its periodic image was dropped. r²SCAN+rVV10 at 450 eV on a 2×2 k-mesh shifted off Γ began to relax 13 of their low structures, and went on with 6, of which 4 had the full settings. A potential also chose some of the relaxations' steps, but every structure here ends on DFT's own forces (at most 0.06 eV/Å, or 0.08 in the other relaxed methods).", "definitions": "A cluster is heaped if an atom sits on top of others, or stands over 1.2 Å above one and clearly further from the slab, so an upright one counts. Any other is called flat, and can be tilted, puckered or even three-dimensional. Either may be a saddle. One under which a bond of the slab has parted counts apart, as reacted. Reactions, alloying and defects weren't searched for. But for their difference, the energies are of the lower of flat and heaped, and a positive binding is a gain.", "known_errors": "This method missed our own marks against measurements. In r²SCAN+rVV10, dimers' binding on metals had a median error of 47% (0.09 eV; always guessing the measured median gives 34%), too strong in 6 of 14, with the right sign in 10 of 11 changes over 0.1 eV. Lone atoms' binding, nearly all on metals, had a median error of 26% (0.53 eV; always guessing the measured median gives 15%), too strong in 21 of 26, with the right sign in 48 of 62 changes over 0.1 eV. Whether the flat cluster of six is the lower gave the observed wetting in 50 of 59 pairs, and wrongly said 'wets' in 9 and 'does not wet' in 0, while guessing that metals alone are wetted gets 50. No nitride, silica or passivated face was among these. A search of twice the effort from another seed, on 25 random pairs of this sort, ended over 0.1 eV lower for 8 of 129 structures and as much higher for 1 (by at most 1.2 eV, or 11% of that one's binding against free atoms). It found 6 forms that the first hadn't, and missed 3. With a denser mesh (and a metal one layer thicker) or a wider sheet, the binding per atom of 12 clusters of four against free atoms moved by at most 0.09 eV (2%). Heaped less flat moved by at most 0.11 eV (10% of its mean size), but for one case whose new search missed the lowest heap, by 2.0 eV.", "doubts": ["Some of these results are doubtful; see the notes after them."], "energies_eV": {"heaped less flat, for the whole cluster (positive if flat is lower)": {"r²SCAN+rVV10": 0.38, "RPBE": -0.13, "PBEsol": 0.21}, "binding per atom, against lone adatoms": {"r²SCAN+rVV10": 0.37, "RPBE": 0.46, "PBEsol": 0.59}, "binding of the last atom, against a lone adatom": {"r²SCAN+rVV10": 0.54, "RPBE": 0.73, "PBEsol": 0.77}, "binding per atom, against free atoms": {"r²SCAN+rVV10": 2.49, "RPBE": 1.93, "PBEsol": 2.89}}, "agreement_on_the_sign": {"heaped less flat, for the whole cluster (positive if flat is lower)": "the methods disagree", "binding per atom, against lone adatoms": "all 3 methods agree"}, "changes_of_form": ["The methods' values for the flat cluster are of unlike magnetic states, whose atoms' moments sum to 13.9 μB in r²SCAN+rVV10, 12.0 μB in RPBE and 10.7 μB in PBEsol."], "structures_in_r²SCAN+rVV10": {"surface_cell_ang": [[11.67, 0.0], [0.0, 11.67]], "flat": {"shape": "planar", "raised_atoms": 0, "distances_between_neighbours_ang": [2.85, 2.86], "each_atom's_nearest_in_the_slab_ang": ["N 2.08", "N 2.06", "N 2.08"], "heights_over_the_clean_slab's_highest_atom_but_H_ang": [1.98, 1.93, 1.98], "largest_move_of_a_slab_atom_but_H_ang": 0.13, "bader_charge_e": -0.08, "atoms'_Hirshfeld_moments_muB": [4.7, 4.6, 4.7], "moment_of_the_cell_muB": 13.6, "work_function_eV": 3.63, "binding_within_the_cluster_lifted_off_and_frozen_eV": 1.49, "binding_of_that_frozen_cluster_to_the_slab_eV": 5.97, "distance_to_its_periodic_image_ang": 7.6, "atoms_from_its_middle_ang": ["Mn 1.05 -1.94 0.02", "Mn -1.26 -0.25 -0.03", "Mn 0.21 2.19 0.02"], "nearest_slab_atoms_ang": ["N -1.49 -0.30 -2.08", "N 0.30 2.40 -2.05", "N 1.20 -2.09 -2.05", "Zr 0.83 0.17 -2.03", "Zr -1.99 1.98 -1.99", "Zr -1.08 -2.59 -1.99", "Zr 3.50 -1.65 -2.04", "Zr 2.59 2.87 -2.04", "Zr 1.67 -4.35 -2.03", "Zr -0.15 4.66 -2.03", "Zr -3.77 -0.75 -2.03"]}, "heaped": {"shape": "planar", "raised_atoms": 1, "distances_between_neighbours_ang": [2.53, 2.53, 2.83], "each_atom's_nearest_in_the_slab_ang": ["N 1.97", "Zr 3.48", "N 1.97"], "heights_over_the_clean_slab's_highest_atom_but_H_ang": [1.85, 3.43, 1.85], "largest_move_of_a_slab_atom_but_H_ang": 0.16, "bader_charge_e": -0.26, "atoms'_Hirshfeld_moments_muB": [4.2, -4.7, 4.2], "moment_of_the_cell_muB": 3.3, "work_function_eV": 3.37, "binding_within_the_cluster_lifted_off_and_frozen_eV": 1.83, "binding_of_that_frozen_cluster_to_the_slab_eV": 5.25, "distance_to_its_periodic_image_ang": 9.4, "atoms_from_its_middle_ang": ["Mn -1.17 -0.92 -0.53", "Mn 0.76 -0.51 1.06", "Mn 0.40 1.43 -0.53"], "nearest_slab_atoms_ang": ["N -1.29 -1.08 -2.48", "N 0.50 1.60 -2.48", "Zr 1.04 -0.70 -2.41", "Zr -1.82 1.22 -2.42", "Zr 2.78 2.06 -2.43", "Zr -0.83 -3.37 -2.43", "Zr -3.57 -1.55 -2.44", "Zr 0.05 3.89 -2.44"]}}, "lone_adatom": {"binding_against_the_free_atom_eV": {"r²SCAN+rVV10": 2.12, "RPBE": 1.47, "PBEsol": 2.3}, "in_r²SCAN+rVV10": {"each_atom's_nearest_in_the_slab_ang": ["N 2.04"], "heights_over_the_clean_slab's_highest_atom_but_H_ang": [1.95], "largest_move_of_a_slab_atom_but_H_ang": 0.09, "bader_charge_e": -0.18, "atoms'_Hirshfeld_moments_muB": [4.7], "moment_of_the_cell_muB": 4.5, "work_function_eV": 2.99}}, "free_atom's_unpaired_electrons": {"r²SCAN+rVV10": 5.0, "RPBE": 5.0, "PBEsol": 5.0}, "clean_slab_in_r²SCAN+rVV10": {"work_function_eV": 2.29}, "other_runs": "Those of the lone adatom, the clean slab and the other references are in this pair's record of two atoms, and each smaller cluster's in its own.", "notes_on_the_results": {"doubts": ["The program questioned the state or energy of the heaped cluster in RPBE (density_in_vacuum)."]}, "run_times": ["relaxations with a learned potential, and not DFT, 3 runs (107 atoms): 1 to 13 s each on one shared H100.", "search for a cluster's structures on the learned potential PET-MAD-S v1.6.0 (107 atoms): 662 s on 8 vCPUs (AMD EPYC).", "search for a cluster's structures on the learned potential PET-OMat-S v1.0.0 (107 atoms): 355 s on 8 vCPUs (Intel Xeon).", "r²SCAN+rVV10 points of a first look at a cluster, in the DFT code, 4 runs (107 atoms): 252 to 833 s each on 16 vCPUs (AMD EPYC, AMD EPYC 9755, Intel Xeon).", "r²SCAN+rVV10 points of a first look at a cluster (first steps chosen on PET-MAD-S v1.6.0, corrected to them), in the DFT code, 7 runs (107 atoms): 228 to 937 s each on 16 vCPUs (AMD EPYC, Intel Xeon, Intel Xeon 6975P-C).", "r²SCAN+rVV10 points of a first look at a cluster (first steps chosen on PET-OMat-S v1.0.0, corrected to them), in the DFT code, 2 runs (107 atoms): 373 to 425 s each on 16 vCPUs (AMD EPYC, Intel Xeon 6975P-C).", "r²SCAN+rVV10 points that relax a cluster (first steps chosen on PET-OMat-S v1.0.0, corrected to them), in the DFT code (107 atoms): 261 s on 16 vCPUs (AMD EPYC).", "r²SCAN+rVV10 points that relax a cluster, in the DFT code, 2 runs (107 atoms): 113 to 197 s each on 16 vCPUs (AMD EPYC, Intel Xeon).", "r²SCAN+rVV10 points that relax a cluster (first steps chosen on PET-MAD-S v1.6.0, corrected to them), in the DFT code, 3 runs (107 atoms): 440 to 1,365 s each on 16 vCPUs (AMD EPYC, Intel Xeon).", "r²SCAN+rVV10 points that relax a cluster, with the search for lower states (first steps chosen on PET-OMat-S v1.0.0, corrected to them), in the DFT code (107 atoms): 908 s on 32 vCPUs (AMD EPYC).", "r²SCAN+rVV10 points that relax a cluster, with the search for lower states (first steps chosen on PET-MAD-S v1.6.0, corrected to them), in the DFT code, 2 runs (107 atoms): 1,790 to 2,982 s each on 32 vCPUs (AMD EPYC).", "r²SCAN+rVV10 points that relax a cluster, with the search for lower states, in the DFT code (107 atoms): 1,324 s on 32 vCPUs (AMD EPYC).", "RPBE points that relax a cluster, with the search for lower states (first steps chosen on PET-MAD-S v1.6.0, corrected to them), in the DFT code, 2 runs (107 atoms): 723 to 2,201 s each on 32 vCPUs (AMD EPYC, Intel Xeon).", "PBEsol points that relax a cluster, with the search for lower states (first steps chosen on PET-MAD-S v1.6.0, corrected to them), in the DFT code, 2 runs (107 atoms): 695 to 1,092 s each on 32 vCPUs (AMD EPYC).", "r²SCAN+rVV10 single points of a cluster lifted off its slab, with the search for lower states, in the DFT code, 2 runs (3 atoms): 243 to 403 s each on 8 vCPUs (Intel Xeon)."]}